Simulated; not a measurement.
{"property": "binding of a point defect to a dislocation", "host": "W", "host_structure": "bcc", "dislocation": "1/2⟨111⟩ 71° mixed dislocation", "burgers_vector": "1/2⟨111⟩, 2.73 Å long", "line": "⟨111⟩", "glide_plane": "{110}", "defect": "Cu in place of W", "series": ["Substitutes for W, and its vacancy, at the 1/2⟨111⟩ 71° mixed dislocation in W, by defect", "Cu in place of W at the dislocations of W, by dislocation", "Substitutional Cu at the 1/2⟨111⟩ 71° mixed dislocation in bcc elements, by host"], "definition": "The defect's energy in the perfect crystal less that at its best place found at the core, each over the same cell without it, so that a positive value means attraction. The defect is defined by the atoms added and removed, and may take any shape.", "cell": "A periodic cell of 609 atoms, 8.2 Å long along the line, has two straight dislocations of opposite sign. Each lies 22 Å from the nearest other, and the cell was strained to cancel its mean normal stresses across the line, which leaves shear stresses of up to 0.9 GPa. One dislocation takes the defect.", "method": "Plane-wave PAW DFT in our DFT code, at 0 K, with no vibrations or spin–orbit coupling. Every run has a cutoff of 330 eV (the middle of its fade, and below the program's default for many elements), with our DFT code's larger frozen core for W, and Gaussian smearing of 0.25 eV. PBEsol relaxed the structures, at its own lattice. The values in r²SCAN and RPBE are single points on those, scaled to each one's own volume. Each supercell's energy follows our DFT code's search for lower electronic states, magnetic ones included. The reference is a perfect supercell of 216 atoms with the same length along the line. Forces are under 0.02 eV/Å, with the atoms over 11 Å across the line from the defect held, on a 1×1×2 k-mesh that is shifted by a quarter step. Half-shifted meshes of 2×2×8 and 3×3×8 in the two cells, run from the same moments with no new search, change PBEsol's binding by -0.04 eV, which is added to each method's value. They also decide between places within 0.08 eV.", "search": "At the core the learned potential PET-MAD made 31 relaxations, from unlike sites and from random leaps. DFT relaxed 5 structures: the lowest of those and some sites picked for their strain or bonding. The perfect crystal was searched likewise, with 1 in DFT.", "known_errors": "This kind of calculation narrowly missed its check against measurements. r²SCAN gave 9 of 13 bindings within a factor of 1.5 (median error 18%), while H in Al, N in Fe, O in Ta and Ag in Al were 36 to 70% too weak. Differences between like cases had 13 of 16 signs right, but a median error of 53%, where 50% was allowed. That covers only the hosts Al, Fe, Ni, Cu, Ag, Ta and W. In a test with embedded-atom potentials, this cell bound a vacancy 9% more strongly in W and 9% more strongly in Fe than a cell over twice as wide. In 5 DFT repeats, a line at least half as long again changed the binding by 0.015 eV (3%) on average. In 11 random cases, a search twice as wide and from another seed changed none by over 0.03 eV (3%). On nine bindings in Al, Cu, Mo and W, eight of them in smaller cells, r²SCAN in VASP differed by 0.012 eV (2%) on average, and by at most 0.035 eV (9%). On 27 in Al, Nb and Ta it differed by 0.029 eV (4%) on average, and most for Fe, whose moments differed too: by 0.12 eV (14%) in Ta, and by 0.23 eV in Nb, where our DFT code found no binding. In 58 tests of r²SCAN, PBEsol and RPBE on small cells, these settings gave forces within 0.5% of those at 600 eV with the default cores.", "binding_energy_eV": {"PBEsol": 1.31, "r²SCAN": 1.35, "RPBE": 1.16}, "agreement": "All find attraction. They span 0.19 eV, or 15% of their mean size.", "by_place": {"about": "PBEsol's binding at each unlike place that it relaxed, on the relaxations' mesh, plus the finer meshes' change of the best place's binding. So the other rows can be 0.1 eV off.", "columns": ["x from the core's middle (Å)", "y", "the clean site's volume (% over the crystal's)", "nearest atoms", "binding (eV)"], "rows": [[-1.2, -0.5, -3.1, "11 W at 2.46–3.02 Å", 1.31], [1.2, -0.5, -2.9, "11 W at 2.46–3.02 Å", 1.29], [-1.8, 1.9, 13.0, "10 W at 2.62–3.03 Å", 0.54], [0.0, -2.8, -5.1, "14 W at 2.60–3.12 Å", 0.38], [-16.2, 0.2, -0.1, "14 W at 2.72–3.12 Å", 0.03, "between the dislocations"]]}, "structures_in_PBEsol": {"about": "Of the main states. Atoms are given in Å from the guest, with z along the line, and at the core y normal to {110}. The crystal's nearest neighbours are 2.73 Å apart. A Löwdin charge depends on its basis, and suits only a comparison of the two places.", "clean_core": {"atoms_unlike_the_crystal's_by_common_neighbour_analysis_in_2.73_ang_of_line": {"other": 4}}, "at_the_core": {"ang_from_the_core's_middle": 1.3, "side": "the extra half-plane's (compressed)", "clean_site's_Voronoi_volume_percent_over_the_crystal's": -3.1, "nearest_atoms": "11 W at 2.46–3.02 Å", "ang_off_its_site": 0.07, "host_atoms_that_moved_over_0.3_bonds": 0, "Lowdin_charge_e": 0.66, "moment_added_to_the_cell_muB": 0.0, "atoms": ["Cu 0.00 0.00 0.00", "W -2.31 0.20 -0.81", "W 2.27 0.09 0.94", "W 1.19 -2.21 -0.87", "W 0.00 0.02 -2.67", "W -1.27 -2.15 1.00", "W 0.02 0.05 2.72", "W -0.29 2.37 1.31", "W -0.33 2.34 -1.41", "W 2.29 0.06 -1.75", "W -2.33 0.17 1.90", "W -1.26 -2.15 -1.71", "W 1.18 -2.21 1.84", "W 2.87 2.44 -0.24", "W -3.14 2.51 0.27"]}, "in_the_perfect_crystal": {"nearest_atoms": "14 W at 2.73–3.12 Å", "ang_off_its_site": 0.01, "host_atoms_that_moved_over_0.3_bonds": 0, "Lowdin_charge_e": 0.65, "moment_added_to_the_cell_muB": 0.0, "atoms": ["Cu 0.00 0.00 0.00", "W -1.29 -2.23 0.91", "W 1.29 -2.23 -0.91", "W -2.58 0.00 -0.91", "W 2.58 0.01 0.91", "W 1.29 2.24 -0.91", "W 0.00 0.01 -2.74", "W -1.29 2.24 0.91", "W 0.00 0.01 2.74", "W 1.27 -2.20 1.80", "W -1.27 -2.20 -1.80", "W 2.54 0.00 -1.80", "W -1.27 2.21 -1.80", "W -2.54 0.01 1.80", "W 1.27 2.21 1.80"]}}, "run_times": ["PBEsol relaxation of the host alone in the dipole's cell, with a search for lower electronic states, in our DFT code (609 atoms): 134 s on one H200.", "a search of a defect's sites and shapes, with the learned potential PET-MAD, 2 runs (216 to 609 atoms): 84 to 88 s each on 16 vCPUs (AMD EPYC).", "PBEsol relaxation of the defect in the dipole's cell, with a search for lower electronic states, in our DFT code, 5 runs (609 atoms): 122 to 131 s each on one H100.", "PBEsol single point of the host alone in the dipole's cell, on a finer mesh, in our DFT code (609 atoms): 82 s on one H100.", "PBEsol single point of the defect in the dipole's cell, on a finer mesh, in our DFT code, 2 runs (609 atoms): 88 to 90 s each on one H100.", "r²SCAN single point of the defect in the dipole's cell, with a search for lower electronic states, in our DFT code (609 atoms): 193 s on one H100.", "r²SCAN single point of the host alone in the dipole's cell, with a search for lower electronic states, in our DFT code (609 atoms): 190 s on one H200.", "RPBE single point of the defect in the dipole's cell, with a search for lower electronic states, in our DFT code (609 atoms): 109 s on one H100.", "RPBE single point of the host alone in the dipole's cell, with a search for lower electronic states, in our DFT code (609 atoms): 99 s on one H100.", "PBEsol relaxation of the host alone in the perfect supercell, with a search for lower electronic states, in our DFT code (216 atoms): 1,036 s on 8 vCPUs (AMD EPYC).", "PBEsol relaxation of the defect in the perfect supercell, with a search for lower electronic states, in our DFT code (216 atoms): 1,141 s on 8 vCPUs (AMD EPYC).", "PBEsol single point of the host alone in the perfect supercell, on a finer mesh, in our DFT code (216 atoms): 25 s on one H200.", "PBEsol single point of the defect in the perfect supercell, on a finer mesh, in our DFT code (216 atoms): 26 s on one H200.", "r²SCAN single point of the defect in the perfect supercell, with a search for lower electronic states, in our DFT code (216 atoms): 1,892 s on 8 vCPUs (AMD EPYC).", "r²SCAN single point of the host alone in the perfect supercell, with a search for lower electronic states, in our DFT code (216 atoms): 1,299 s on 8 vCPUs (AMD EPYC).", "RPBE single point of the defect in the perfect supercell, with a search for lower electronic states, in our DFT code (216 atoms): 858 s on 8 vCPUs (AMD EPYC).", "RPBE single point of the host alone in the perfect supercell, with a search for lower electronic states, in our DFT code (216 atoms): 767 s on 8 vCPUs (AMD EPYC)."]}